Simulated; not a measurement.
{"subject": "a clean grain boundary", "material": "NiAl (CsCl type)", "boundary": "Σ39 (752)[-111] symmetric tilt boundary", "method": "Plane-wave PAW DFT in our DFT code, at 0 K, without vibrations or spin–orbit coupling. The cell is a periodic bicrystal of 140 atoms, with two equivalent boundaries about 12 Å apart. r²SCAN relaxed its atoms (to 0.01 eV/Å, from a shaken start in place of the program's test for saddles) and its third vector, with the other two held at r²SCAN's bulk lattice. The boundary's energy is the bicrystal's excess over the perfect crystal, on the same k-points in the plane. The work of separation is the energy to part one boundary into two faces in the same repeat, so it has no plastic work and no larger reconstruction. The faces are as the cut leaves them, and may keep part of the boundary. r²SCAN relaxed the faces on a coarser mesh, and their energy is on the bicrystal's. The values in PBEsol and RPBE are single points on r²SCAN's structures, scaled evenly to each method's own bulk volume. The bicrystal's mesh has 54 k-points, a Gaussian smearing of 0.15 eV is extrapolated to none, and the smooth cutoff's middle is 480 eV in r²SCAN, 450 eV in PBEsol and 450 eV in RPBE. The search for lower electronic states was on for these energies.", "search": "Potentials only proposed the structures. 2,068 trials, many with annealing, varied the grains' slide and the boundary's number of atoms, in one coincidence cell alone, at the crystal's own composition. Most ran on the learned potential NEP89, and the learned potential PET-MAD ranked the best. The first two searches, which were independent, ended on the same energy. r²SCAN relaxed 3 candidates, and this is the lowest that ended soundly, or the simplest within 0.003 J/m² plus 0.7% of it. The cut is the weakest that the potential found among 128 flat and wavy ones, with the two weakest compared in r²SCAN.", "lab_check": "Our energies of conducting compounds' boundaries have no lab check, as we found no usable measurement.", "our_tests": "These are of samples from all our crystals. Of 62 boundaries searched again, about three times as long and from other seeds, 4 fell by 3 to 5% in energy and no other by over 1%. In 30, grains 1.7 times as thick changed the energy by 1.3% on average (at most 6.5%), and the excess volume by 0.03 Å (10% of its mean). Relaxing 13 again, with no symmetry and the program's own tolerances and test for saddles, left 12 within 0.5%, while one grain of the other transformed. On six, VASP's r²SCAN was within 3% of our DFT code's in the work of separation, and in the energy within 4%, or 0.003 J/m² for a twin of 0.02.", "doubts": ["Its work of separation is an upper bound, as a larger repeat or a further search may find a weaker cut."], "geometry": {"relation": "The upper grain is the lower one turned by 180° about the boundary's normal.", "disorientation_deg": 32.2, "lower_grain's_directions": {"x": "[-111]", "y": "[1-34]"}, "r²SCAN_lattice_constants_A": [2.864, 2.864, 2.864], "in_series": ["symmetric tilt about [-111], at 32.2° (the tilt angle, which is 0° on (110))"]}, "boundary_energy_J_m2": {"r²SCAN": 1.225, "PBEsol": 1.145, "RPBE": 0.998}, "work_of_separation_J_m2": {"r²SCAN": 2.97, "PBEsol": 3.12, "RPBE": 2.41}, "agreement": "The methods agree on the sign of the boundary's energy, and span 19% of r²SCAN's value. The methods agree on the sign of the work of separation, and span 24% of r²SCAN's value.", "r²SCAN_form": {"about": "A bond joins unlike atoms within 3.1 Å, so any between like atoms go uncounted. An atom is disturbed if its nearest shells, of twelve or more atoms, lie, as a root mean square, over a tenth of the shortest bond from their places in either grain. A hole's radius is the distance from its middle to the nearest nucleus. Counts are for one boundary.", "excess_volume_A3_per_A2": 0.26, "repeat_in_coincidence_cells": 1, "repeat's_area_A2": 72.4, "the_boundary's_plane_is": "no mirror or glide plane", "disturbed_atoms_per_nm2": 44.2, "net_bonds_missing_per_nm2": 19.3, "bonds_cut_in_separation_per_nm2": 30.4, "shortest_distances_A": {"bicrystal": {"Al–Al": 2.6, "Al–Ni": 2.31, "Ni–Ni": 2.49}, "bulk": {"Al–Al": 2.86, "Al–Ni": 2.48, "Ni–Ni": 2.86}}, "roomiest_hole's_radius_A": {"bicrystal": 2.0, "bulk": 1.6}}, "r²SCAN_sites": {"about": "The 12 most disturbed of the boundary's unlike sites, and then the bulk's.", "columns": ["element", "height_over_the_boundary_A", "in_each_repeat", "bonds", "shortest_bond_A", "mean_bond_A", "voronoi_volume_A3", "bader_charge_e"], "rows": [["Ni", 0.73, 1, 6, 2.34, 2.49, 12.2, -1.54], ["Al", 0.66, 1, 6, 2.31, 2.46, 12.4, 1.72], ["Al", -0.23, 1, 7, 2.32, 2.43, 11.7, 1.92], ["Al", -0.17, 1, 7, 2.39, 2.48, 12.7, 1.79], ["Ni", -0.15, 1, 7, 2.36, 2.47, 12.5, -1.99], ["Ni", -0.22, 1, 7, 2.31, 2.42, 11.4, -2.29], ["Ni", 0.11, 1, 7, 2.42, 2.52, 12.6, -1.61], ["Al", 0.16, 1, 7, 2.48, 2.53, 13.7, 1.73], ["Ni", 0.4, 1, 7, 2.49, 2.51, 13.4, -1.7], ["Ni", 1.55, 1, 7, 2.39, 2.45, 12.0, -2.01], ["Al", 1.52, 1, 7, 2.39, 2.45, 12.1, 1.89], ["Al", -1.39, 1, 7, 2.46, 2.49, 12.5, 1.76], ["Ni", "bulk", null, 8, 2.48, 2.48, 11.7, -1.94], ["Al", "bulk", null, 8, 2.48, 2.48, 11.7, 1.94]]}, "r²SCAN_other_forms": [{"repeat_in_coincidence_cells": 1, "boundary_energy_J_m2": 1.273, "excess_volume_A3_per_A2": 0.26}, {"repeat_in_coincidence_cells": 1, "boundary_energy_J_m2": 1.291, "excess_volume_A3_per_A2": 0.31}], "r²SCAN_structure": {"about": "The relaxed bicrystal, in Cartesian Å. One boundary lies at z = 11.61, and the other at about 0.", "cell": [[4.96, 0.0, 0.0], [0.0, 14.602, 0.0], [0.0, 0.0, 23.225]], "atoms": ["Ni 3.34 3.00 0.11", "Al 4.15 11.49 0.16", "Ni 1.67 11.57 0.40", "Al 0.83 5.59 0.66", "Ni 3.30 5.55 0.73", "Ni 3.16 13.64 1.19", "Al 0.71 13.70 1.27", "Al 4.17 7.63 1.52", "Ni 1.71 7.63 1.55", "Ni 0.10 1.51 1.84", "Al 2.55 1.49 1.84", "Ni 3.32 9.89 1.99", "Al 0.83 9.87 2.04", "Ni 1.77 3.85 2.30", "Al 4.23 3.82 2.31", "Ni 4.80 12.03 2.68", "Al 2.36 12.06 2.75", "Ni 3.29 6.01 3.18", "Al 0.84 6.01 3.22", "Al 4.08 14.38 3.38", "Ni 1.62 14.42 3.41", "Ni 0.00 8.24 3.75", "Al 2.48 8.24 3.77", "Ni 3.42 2.10 4.02", "Al 0.92 2.12 4.04", "Ni 1.54 10.44 4.36", "Al 4.04 10.44 4.37", "Ni 0.04 4.30 4.71", "Al 2.53 4.31 4.72", "Al 0.71 12.70 4.94", "Ni 3.17 12.69 4.98", "Al 4.13 6.53 5.43", "Ni 1.68 6.53 5.44", "Ni 4.95 0.42 5.62", "Al 2.47 0.40 5.65", "Al 0.79 8.77 6.00", "Ni 3.26 8.77 6.08", "Ni 1.71 2.65 6.34", "Al 4.18 2.67 6.34", "Ni 4.90 11.03 6.64", "Al 2.42 11.03 6.64", "Al 0.80 4.84 7.02", "Ni 3.25 4.84 7.10", "Al 4.02 13.28 7.15", "Ni 1.49 13.25 7.17", "Ni 0.03 7.10 7.67", "Al 2.49 7.13 7.77", "Al 0.84 1.01 7.89", "Ni 3.32 1.06 7.90", "Ni 1.57 9.37 8.20", "Al 4.10 9.30 8.27", "Ni 0.03 3.19 8.72", "Al 2.46 3.20 8.82", "Ni 3.40 11.61 8.93", "Al 0.86 11.66 8.99", "Ni 1.57 5.47 9.23", "Ni 4.86 13.91 9.25", "Al 4.10 5.43 9.26", "Al 2.43 13.84 9.26", "Al 0.87 7.58 10.20", "Al 4.11 1.44 10.22", "Ni 1.65 1.35 10.24", "Al 2.52 9.85 10.32", "Ni 0.09 9.87 10.33", "Ni 3.36 7.52 10.36", "Al 0.83 13.88 11.38", "Ni 3.30 13.97 11.39", "Al 2.48 5.40 11.44", "Ni 4.95 5.43 11.46", "Al 4.09 11.72 11.55", "Ni 1.62 11.60 11.72", "Al 0.81 3.11 11.78", "Ni 3.29 3.04 12.01", "Al 4.13 9.01 12.27", "Ni 1.66 9.05 12.34", "Ni 1.80 0.97 12.80", "Al 4.25 0.90 12.89", "Al 0.79 6.97 13.13", "Ni 3.25 6.97 13.16", "Ni 4.86 13.09 13.45", "Al 2.41 13.11 13.45", "Ni 1.64 4.71 13.60", "Al 4.13 4.73 13.65", "Ni 3.19 10.75 13.92", "Al 0.73 10.78 13.93", "Ni 0.16 2.57 14.30", "Al 2.60 2.55 14.37", "Ni 1.67 8.59 14.80", "Al 4.12 8.59 14.83", "Al 0.88 0.23 15.00", "Ni 3.34 0.19 15.02", "Ni 4.96 6.36 15.37", "Al 2.48 6.36 15.38", "Ni 1.54 12.50 15.64", "Al 4.04 12.48 15.65", "Ni 3.42 4.16 15.98", "Al 0.92 4.17 15.99", "Ni 4.92 10.30 16.32", "Al 2.43 10.30 16.33", "Al 4.25 1.91 16.55", "Ni 1.79 1.91 16.59", "Al 0.83 8.07 17.04", "Ni 3.28 8.07 17.05", "Ni 0.01 14.19 17.23", "Al 2.49 14.20 17.26", "Al 4.18 5.83 17.62", "Ni 1.70 5.84 17.69", "Ni 3.25 11.95 17.95", "Al 0.78 11.93 17.96", "Ni 0.06 3.57 18.25", "Al 2.54 3.57 18.26", "Al 4.16 9.76 18.63", "Ni 1.71 9.76 18.71", "Al 0.94 1.32 18.76", "Ni 3.47 1.36 18.79", "Ni 4.93 7.50 19.28", "Al 2.47 7.47 19.38", "Al 4.12 13.59 19.51", "Ni 1.64 13.55 19.51", "Ni 3.39 5.23 19.82", "Al 0.86 5.30 19.88", "Ni 4.93 11.41 20.33", "Al 2.50 11.40 20.43", "Ni 1.56 2.99 20.55", "Al 4.10 2.94 20.60", "Ni 3.39 9.14 20.84", "Ni 0.10 0.69 20.86", "Al 0.86 9.17 20.87", "Al 2.53 0.76 20.88", "Al 4.09 7.02 21.81", "Al 0.85 13.17 21.83", "Ni 3.31 13.25 21.86", "Al 2.44 4.75 21.94", "Ni 4.87 4.73 21.95", "Ni 1.60 7.08 21.97", "Al 4.13 0.73 22.99", "Ni 1.66 0.64 23.01", "Al 2.48 9.21 23.05", "Ni 0.01 9.17 23.08", "Al 0.87 2.89 23.16"]}, "run_times": ["search for the boundary's low forms, on the learned potential NEP89 (in LAMMPS) and the learned potential PET-MAD, 2 runs: 992 to 1,032 s each on 16 vCPUs (AMD EPYC, Intel Xeon).", "r²SCAN relaxation of the bulk, in our DFT code (2 atoms): 13 s on 16 vCPUs (AMD EPYC).", "r²SCAN relaxation of one form of the boundary, with single points of it and of the perfect crystal, in our DFT code, 3 runs (140 to 144 atoms): 173 to 294 s each on 32 vCPUs (AMD EPYC).", "r²SCAN single points of the bicrystal and the perfect crystal, in our DFT code, 3 runs (140 to 144 atoms): 471 to 637 s each on 32 vCPUs (AMD EPYC).", "search for the weakest cut, on the learned potential PET-MAD (140 atoms): 96 s on 16 vCPUs (AMD EPYC).", "r²SCAN relaxation and single point of the cleaved cell, in our DFT code, 2 runs (140 atoms): 650 to 692 s each on 32 vCPUs (AMD EPYC).", "PBEsol relaxation of the bulk, in our DFT code (2 atoms): 12 s on 16 vCPUs (AMD EPYC).", "PBEsol single points of the bicrystal and the perfect crystal, in our DFT code (140 atoms): 363 s on 32 vCPUs (Intel Xeon).", "PBEsol single point of the cleaved cell, in our DFT code (140 atoms): 280 s on 32 vCPUs (AMD EPYC).", "RPBE relaxation of the bulk, in our DFT code (2 atoms): 17 s on 16 vCPUs (AMD EPYC).", "RPBE single points of the bicrystal and the perfect crystal, in our DFT code (140 atoms): 302 s on 32 vCPUs (AMD EPYC).", "RPBE single point of the cleaved cell, in our DFT code (140 atoms): 373 s on 32 vCPUs (AMD EPYC)."]}